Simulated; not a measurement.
{"formula": "Ba2Pt3Sn5", "space_group": "Ibam", "property": "Bader charges", "method": {"name": "r²SCAN, with Bader's analysis of the density", "program": "our DFT code", "known_error": "In our tests on over 100 crystals, our DFT code's and VASP's mean charges of an element differed by 0.01 e in the median, and by about 0.3 e at most, in perchlorates, where our DFT code's match a calculation with all the electrons."}, "notes": ["Sites are numbered by element in the order of the structure's list, and are given only where an element's atoms differ by 0.05 e or more.", "A Bader charge is not an oxidation state: in a salt it's usually smaller, and in an alloy it also counts how the atoms share the space.", "Our own script averages the atoms' charges, and gives any maximum of the density on a bond between two like atoms of a non-metal or metalloid to those atoms.", "Electrons between the atoms, as in an electride, count as an atom's unless the density has a maximum there.", "The values leave out spin–orbit coupling."], "values": {"mean_charges_e": {"Ba": 1.27, "Pt": -1.25, "Sn": 0.24}, "charges_of_unlike_sites_e": {"Pt1": -1.07, "Pt2": -1.34, "Sn1": 0.53, "Sn2": 0.12, "Sn3": 0.22}, "mean_basin_volumes_Å3": {"Ba": 26.2, "Pt": 27.4, "Sn": 24.0}}, "structure": {"cell": {"a": 11.123, "b": 13.453, "c": 6.803}, "sites": [["Ba", "8j", 0.2443, 0.367, 0], ["Pt", "4a", 0, 0, 0.25], ["Pt", "8j", 0.1149, 0.6268, 0], ["Sn", "4b", 0.5, 0, 0.25], ["Sn", "8g", 0, 0.2489, 0.25], ["Sn", "8j", 0.1441, 0.1025, 0]], "relaxed_in": "r²SCAN", "starting_structure": "a guess, made by putting other elements into a known structure and scaling its cell"}, "ground_state": {"method": "r²SCAN", "program": "our DFT code", "energy_above_hull_meV_per_atom": 9, "magnetic_order": "none"}, "run_times": {"this_property": ["Our DFT code, r²SCAN single point with Bader charges (20 atoms, 192 k-points): 39 s on 16 vCPUs (Intel Xeon)."]}}